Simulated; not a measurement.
{"material": "amorphous Si₆₆Al₂₂Y₁₂ oxynitride with 11% N", "family": "silicate, aluminate and oxynitride glasses", "design": {"Al": 22, "Mg": 0, "Sr": 0, "La": 0, "Y": 12, "Sc": 0, "Ta": 0, "Ti": 0, "nitrogen": 11}, "nominal_atomic_percent": {"Si": 24.14, "Al": 8.04, "Y": 4.39, "O": 56.45, "N": 6.98}, "method": "One small cell of this glass, which a learned potential quenched from the melt. r²SCAN in the DFT code relaxed the atoms without spin, in a cell whose volume the potential had set, and HSE06 was run on the result. A gap lies between a cell's highest filled and lowest empty levels at Γ, so tail and defect states count. The formation energy is from the elements' crystals and O₂ and N₂ molecules, with no correction. The quench is many orders of magnitude faster than any real melt's, and the glass has no hydrogen or pores, so a deposited film may be denser or lighter. This composition may crystallise, unmix or lose nitrogen when it is really melted.", "check_against_measurements": "None of these values has been checked against measurements.", "atoms_in_the_cell": {"Al": 7, "N": 6, "O": 46, "Si": 20, "Y": 3}, "shows_crystalline_order": false, "formation_energy_ev_per_atom": -2.776, "r2scan_gap_ev": 3.455, "hse06_gap_ev": 4.392, "relaxation": {"converged": true, "steps": 8, "energy_change_ev": -0.126, "largest_force_left_ev_per_angstrom": 0.03}, "structure_from_the_learned_potential": {"cubic_cell_side_angstrom": 10.347, "positions_angstrom": {"Al": [[5.059, 9.111, 2.912], [9.381, 2.562, 10.114], [2.57, 1.316, 6.62], [8.004, 5.956, 5.028], [0.183, 6.625, 3.345], [0.414, 3.806, 2.377], [8.102, 0.031, 0.436]], "N": [[0.681, 5.425, 4.665], [0.671, 8.411, 3.0], [8.645, 6.925, 3.61], [0.966, 1.115, 7.667], [5.132, 2.915, 1.327], [2.301, 6.463, 3.004]], "O": [[1.985, 3.407, 2.86], [7.154, 6.862, 8.501], [9.562, 3.179, 3.4], [2.918, 1.345, 1.822], [8.103, 8.768, 6.658], [5.998, 3.666, 7.362], [9.009, 9.94, 4.381], [1.639, 0.489, 10.267], [10.304, 6.541, 9.69], [3.775, 2.619, 6.888], [8.184, 6.812, 0.911], [5.371, 0.405, 2.372], [4.004, 3.539, 9.321], [2.041, 1.908, 5.071], [7.422, 4.294, 4.77], [7.499, 4.019, 2.155], [3.541, 8.765, 2.195], [6.724, 6.611, 5.969], [1.816, 7.832, 0.622], [2.334, 7.119, 8.511], [10.257, 3.211, 6.128], [1.284, 5.093, 7.297], [7.188, 1.982, 3.852], [8.781, 1.048, 6.517], [5.016, 8.891, 4.614], [0.537, 8.929, 8.848], [9.081, 5.521, 6.48], [3.959, 5.316, 7.509], [8.673, 9.275, 1.914], [3.821, 0.087, 6.471], [6.344, 8.021, 2.24], [4.717, 5.75, 0.419], [0.492, 2.653, 0.885], [6.878, 9.426, 10.143], [4.26, 2.343, 3.813], [9.004, 4.392, 10.2], [9.168, 2.786, 8.37], [2.715, 6.799, 5.829], [7.846, 1.87, 0.666], [6.483, 0.252, 5.828], [3.245, 4.465, 4.818], [5.536, 8.588, 7.266], [10.322, 5.459, 1.828], [0.336, 0.621, 2.368], [6.515, 4.013, 10.044], [9.52, 0.63, 9.806]], "Si": [[4.43, 1.684, 2.271], [9.942, 2.006, 7.136], [6.802, 3.087, 1.06], [1.181, 7.607, 9.535], [8.133, 10.139, 5.76], [5.093, 9.586, 6.033], [0.611, 0.175, 9.057], [0.173, 4.807, 6.122], [2.759, 3.022, 4.193], [6.913, 7.704, 7.113], [2.362, 5.84, 4.515], [9.944, 9.677, 3.038], [8.0, 3.324, 3.571], [4.865, 4.196, 0.171], [2.18, 7.931, 2.239], [9.441, 5.803, 0.489], [2.569, 6.111, 7.288], [1.406, 1.272, 1.309], [4.403, 3.795, 7.767], [7.939, 7.701, 2.327]], "Y": [[5.981, 7.544, 10.279], [5.879, 2.479, 5.434], [7.775, 4.695, 8.173]]}}, "structure_relaxed_by_dft": {"cubic_cell_side_angstrom": 10.347, "positions_angstrom": {"Al": [[5.045, 9.095, 2.925], [9.401, 2.585, 10.12], [2.566, 1.317, 6.601], [7.995, 5.954, 5.039], [0.191, 6.67, 3.382], [0.458, 3.86, 2.41], [8.113, 0.032, 0.433]], "N": [[0.673, 5.405, 4.648], [0.701, 8.438, 3.017], [8.64, 6.946, 3.638], [0.964, 1.122, 7.672], [5.147, 2.885, 1.322], [2.328, 6.466, 3.004]], "O": [[2.03, 3.425, 2.85], [7.101, 6.899, 8.534], [9.585, 3.178, 3.375], [2.915, 1.321, 1.855], [8.076, 8.754, 6.619], [5.995, 3.692, 7.352], [9.023, 9.953, 4.39], [1.662, 0.498, 10.271], [10.276, 6.563, 9.684], [3.781, 2.606, 6.877], [8.181, 6.818, 0.928], [5.364, 0.392, 2.418], [4.016, 3.487, 9.32], [2.032, 1.918, 5.059], [7.452, 4.277, 4.748], [7.495, 4.015, 2.156], [3.576, 8.751, 2.116], [6.72, 6.562, 6.022], [1.797, 7.824, 0.627], [2.331, 7.094, 8.519], [10.242, 3.189, 6.113], [1.283, 5.063, 7.275], [7.23, 1.964, 3.837], [8.765, 1.041, 6.532], [4.998, 8.827, 4.62], [0.569, 8.939, 8.85], [9.075, 5.496, 6.487], [3.943, 5.298, 7.535], [8.663, 9.287, 1.927], [3.796, 0.07, 6.437], [6.339, 8.019, 2.232], [4.715, 5.731, 0.395], [0.517, 2.686, 0.883], [6.877, 9.451, 10.127], [4.271, 2.351, 3.82], [9.006, 4.412, 10.203], [9.155, 2.799, 8.37], [2.687, 6.796, 5.835], [7.873, 1.883, 0.655], [6.467, 0.24, 5.786], [3.232, 4.46, 4.856], [5.52, 8.589, 7.253], [10.322, 5.496, 1.838], [0.314, 0.631, 2.339], [6.51, 4.009, 10.043], [9.54, 0.639, 9.802]], "Si": [[4.435, 1.673, 2.284], [9.93, 2.002, 7.143], [6.814, 3.086, 1.047], [1.182, 7.601, 9.537], [8.119, 10.138, 5.749], [5.07, 9.569, 6.016], [0.632, 0.18, 9.066], [0.165, 4.791, 6.11], [2.774, 3.034, 4.201], [6.89, 7.707, 7.119], [2.362, 5.84, 4.512], [9.951, 9.682, 3.039], [8.026, 3.315, 3.55], [4.859, 4.177, 0.166], [2.202, 7.924, 2.233], [9.444, 5.821, 0.505], [2.559, 6.087, 7.281], [1.406, 1.289, 1.314], [4.401, 3.774, 7.77], [7.93, 7.705, 2.345]], "Y": [[5.909, 7.598, 10.312], [5.904, 2.483, 5.407], [7.749, 4.738, 8.176]]}}, "run_times": ["a learned potential's quench at 7 K/ps in LAMMPS, 4 melts to a run, 4 runs (399 to 402 atoms): 3,777 to 5,844 s each on 4 vCPUs (AMD EPYC).", "a learned potential's quench of 6 small cells in LAMMPS (82 atoms): 241 s on 4 vCPUs (AMD EPYC).", "r²SCAN relaxation, 6 runs (77 to 82 atoms): 23 to 87 s each on 16 vCPUs (AMD EPYC, Intel Xeon).", "r²SCAN single point, 6 runs (77 to 82 atoms): 6 to 14 s each on 16 vCPUs (AMD EPYC, Intel Xeon).", "HSE06 single point, 6 runs (77 to 82 atoms): 13 to 30 s each on 16 vCPUs (AMD EPYC, Intel Xeon)."]}